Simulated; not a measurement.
{"formula": "Y5Ir19P12", "space_group": "P-62m", "property": "orbital make-up of the electronic states", "method": {"name": "r²SCAN, with Löwdin's projections of the states", "program": "our DFT code", "known_error": "In our tests on 61 crystals, our DFT code and VASP agreed within 0.05 eV on a centre and 1 point on a share nine times in ten, but another choice of orbitals often changes a share by 10 to 60% of itself, and typically moves a centre by 0.1 eV, or by 0.3 for an early metal's d and 0.7 for a metal's p."}, "notes": ["Our DFT code projects the states on free atoms' orbitals, made orthogonal by Löwdin's method, and our own script averages over energy, so counts and shares are approximate.", "A shell's centre is the mean energy of the middle 80% of its filled states, over all its element's atoms, and its marks are the means around their 10% and 90% points. Its count includes its share of the bonds, so a formally empty shell has one too.", "Energies are from the Fermi level, and states are counted down to −12 eV, or −17 for Y 4d and P 3p. A shell may have gaps between its marks, so its centre is a mean and needn't be a level. Weight in a distant band can pull a mark far out, and the centre too.", "Densities of states are of both spins, and are converged to about 5%, except beside narrow peaks and in dips. Those at the Fermi level are averaged over about 0.1 eV, so beside a steep edge they take in its tail.", "The rest of the states lies in shells that aren't named, such as most elements' outer s, or in no orbital, as between the atoms. Most metals' empty p shells aren't projected on, so their neighbours' counts and shares take in part of that weight.", "The d shell of Y is wide enough to take in part of the neighbours' states, so its weight in the filled states and at the Fermi level can be too high.", "These states are calculated without spin–orbit coupling, which would split Ir 5d."], "structure": {"cell": {"a": 12.623, "c": 3.965}, "sites": [["Y", "2c", "1/3", "2/3", 0], ["Y", "3g", 0.1828, 0, 0.5], ["Ir", "1a", 0, 0, 0], ["Ir", "3f", 0.5346, 0, 0], ["Ir", "3g", 0.7138, 0, 0.5], ["Ir", "6j", 0.1808, 0.8054, 0], ["Ir", "6k", 0.1332, 0.4938, 0.5], ["P", "3f", 0.3559, 0, 0], ["P", "3f", 0.8216, 0, 0], ["P", "6k", 0.1709, 0.6882, 0.5]], "relaxed_in": "r²SCAN", "starting_structure": "a guess, made by putting other elements into another crystal's structure, and relaxing or resizing it with learned potentials"}, "values": {"filled_shells": {"Y 4d": {"electrons_per_atom": 2.3, "centre_eV": -3.77, "lower_mark_eV": -10.0, "upper_mark_eV": -0.7}, "Ir 5d": {"electrons_per_atom": 7.9, "centre_eV": -4.09, "lower_mark_eV": -7.2, "upper_mark_eV": -1.7}, "P 3p": {"electrons_per_atom": 3.5, "centre_eV": -6.44, "lower_mark_eV": -8.6, "upper_mark_eV": -2.3}}, "states_at_the_fermi_level_per_eV_per_atom": 0.36, "mean_states_per_eV_per_atom_in_ranges_from_the_fermi_level": {"−1.5 to 0 eV": 0.32, "−0.3 to 0 eV": 0.35, "0 to 0.3 eV": 0.56, "0 to 1.5 eV": 0.52}, "shares_at_the_fermi_level_percent": {"Ir 5d": 64, "Y 4d": 14, "P 3p": 13, "the rest": 9}, "states_at_the_fermi_level_per_eV_per_atom_of_its_element": {"Y 4d": 0.37, "Ir 5d": 0.43, "P 3p": 0.15}}, "ground_state": {"method": "r²SCAN", "program": "our DFT code", "energy_above_hull_meV_per_atom": 18, "magnetic_order": "none"}, "notes_on_the_results": {"notes": ["Within 1.5 eV of the Fermi level the density of states, per eV and atom and averaged over about 0.1 eV, is highest (0.63) at +1.20 eV. Within 1.5 eV of the Fermi level it is lowest (0.17) at −0.90 eV."]}, "run_times": {"this_property": ["Our DFT code, r²SCAN single point with density of states (36 atoms, 144 k-points, 612-point k-mesh for the density of states): 6.7 min on 16 vCPUs (Intel Xeon)."]}}